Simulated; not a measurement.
{"material": "R-3c GaBO₃(10-11) on P6₃/mmc Na₃P(10-10)", "family": "junctions of semiconductors and insulators", "design": {"substrate": "Na3P", "film": "GaBO3", "fit": 1}, "method": "One abrupt interface between two stoichiometric slabs in vacuum, at 0 K, with the film strained to the substrate. Indices are on the axes of each space group's standard setting. Each crystal was relaxed beforehand in r²SCAN+rVV10 in VASP. The learned potential PET-MAD ranked its faces and endings, and with D3 chose the arrangement, and but for magnetic metals and some other magnets set the film's thinning and inner displacements and each slab's far face, which DFT holds as they are. r²SCAN+rVV10 in our DFT code (PAW, 480 eV, dipole correction) relaxed up to 6 Å on each side of the interface, and the same atoms of each slab alone, for up to three pairs of endings. The values are those of the pair with the highest work of separation less the cost of its two cuts, which is the potential's less what the bare slabs gain in DFT. Band edges are those of the unstrained bulk crystals in HSE06, plus any spin–orbit shift from r²SCAN in VASP, lined up by the atoms' potentials in each slab's middle, and followed to the interface along any field there.", "check_against_measurements": {"summary": "The valence offsets were compared with published measurements on 103 pairs, whatever face was measured, and the conduction offsets on 40, many of them derived from measured gaps. They were 0.91 and 0.93 eV off (root mean square). Half of the valence offsets were within 0.38 eV, but 19 missed by over 1 eV, and the worst by 3.9 eV. Sorted afterwards, those with a face that is said to be made neutral by a partly filled plane, or with a warning of a field, did no better than predicting no change, and those with a gap of over 6 eV were about 1.2 eV off. The work and the dipole are unchecked. About a fifth of the library was added after this comparison: most of its magnets, ordered alloys and semimetals, every crystal of over 24 atoms, and those with Pr, Nd or a noble gas.", "properties": {"valence offset": {"bar": "missed, with a mean error in a change of 0.92 eV, against a bar of 0.35 and 1.76 for predicting no change", "least_change_taken_as_resolved": "0.95 eV"}, "conduction offset": {"bar": "missed, with a mean error in a change of 0.70 eV, against a bar of 0.35 and 1.42 for predicting no change", "least_change_taken_as_resolved": "0.95 eV"}}}, "known_limit": "An outer plane is only partly filled on Na₃P(10-10) (which keeps Na of a plane of Na₂). Such a face's bare levels may be far from a real surface's, and so may the line-up where the crystals hardly bond. The comparison with measurements didn't count these among its partly filled polar planes. Our DFT code often warns that a k-mesh, which is shifted off Γ, lacks the crystal's symmetry. For 107 bulk crystals with that warning, the HSE06 gaps were within 0.1 eV of VASP's. Its effect on the slabs is untested.", "warnings": ["GaBO₃'s bare levels, and so the dipole, are those of its partly filled plane, and may be far from a real surface's.", "Nothing tests whether the two crystals would react, or whether this interface could be grown. Other faces, endings or oxygen contents can give very different values."], "caution": "Some of these results are doubtful; see the notes after them.", "substrate": {"formula": "Na3P", "space_group": "P6_3/mmc", "lattice_lengths_A": [4.899, 4.899, 8.735], "face": "(10-10)", "cells_in_the_ending": 1, "outer_planes_before_relaxing": "Na, Na₂P at 1.4 Å, Na₂P at 2.8 Å", "hse06_gap_eV": 1.16, "r2scan_rvv10_gap_without_spin_orbit_coupling_eV": 1.0, "spin_orbit_coupling_included": false, "bare_ionisation_energy_eV": 3.1, "bare_electron_affinity_eV": 1.94}, "film": {"formula": "GaBO3", "space_group": "R-3c", "lattice_lengths_A": [4.572, 4.572, 14.143], "face": "(10-11)", "cells_in_the_ending": 2, "outer_planes_before_relaxing": "GaO₂, B₂O₂ at 1.1 Å, Ga₂O₂ at 2.0 Å, O₂ at 2.3 Å", "note": "The lattice lengths are the unstrained crystal's, and the bare levels the strained film's.", "hse06_gap_eV": 6.31, "r2scan_rvv10_gap_without_spin_orbit_coupling_eV": 5.06, "spin_orbit_coupling_included": true, "bare_ionisation_energy_eV": 8.94, "bare_electron_affinity_eV": 2.64}, "fit": "4 cells of GaBO₃(10-11) on 2 of Na₃P(10-10), with [1-210] along [0001], in 85.6 Å² and 276 atoms; the film is strained by +0.1% and −4.5% in the plane and +2.0% along its normal", "values": {"valence_offset_eV": -4.47, "conduction_offset_eV": 0.68, "work_of_separation_J_per_m2": 1.14, "shortest_distance_across_A": 1.85, "interface_dipole_eV": 1.37, "alignment": "straddling (type I), with the lower conduction edge in Na₃P and the higher valence edge in Na₃P"}, "standard_errors": {}, "definitions": {"valence_offset_eV": "The film's valence edge less the substrate's.", "conduction_offset_eV": "The film's conduction edge less the substrate's.", "work_of_separation_J_per_m2": "The energy to part the interface into two relaxed slabs, with the film still strained.", "shortest_distance_across_A": "The shortest distance between an atom of the substrate and one of the film.", "interface_dipole_eV": "How far joining raises the film's levels against the substrate's, from where a common vacuum level puts them."}, "search": ["the learned potential PET-MAD, with D3's dispersion, relaxed 32 placings, and has a work of separation of 1.44 J/m² for this one", "Na₃P ends, before relaxing and in one cell of its face, in Na, Na₂P at 1.4 Å, Na₂P at 2.8 Å", "GaBO₃(10-11) is made neutral by a partly filled outer plane, and ends, before relaxing and in 2 cells of its face, in GaO₂, B₂O₂ at 1.1 Å, Ga₂O₂ at 2.0 Å, O₂ at 2.3 Å"], "other_endings": [], "bonding": "shortest distance across 1.85 Å (O–P, the film's atom first); contacts within 1.17 times their covalent radii and 0.7 Å of both atoms' shortest: O–P 1.2 per nm² at 1.85 Å, Ga–P 1.2 per nm² at 2.13 Å, O–Na 16.4 per nm² at 2.19–2.64 Å, B–Na 1.2 per nm² at 2.74 Å, Ga–Na 1.2 per nm² at 3.18 Å", "structure": {"cell_A": [[0.0, 8.735, 0.0], [-9.798, 0.0, 0.0], [0.0, 0.0, 57.6]], "symbols": "Na Na Na P Na Na P Na Na Na Na P Na Na P Na Na Na Na P Na Na P Na Na Na Na P Na Na P Na Na Na Na P Na Na P Na Na Na Na P Na Na P Na Na Na Na P Na Na P Na Na Na Na P Na Na P Na Na Na Na P Na Na P Na Na Na Na P Na Na P Na Na Na Na P Na Na P Na Na Na Na P Na Na P Na O O Ga B O B O O O Ga Ga O O B O B O O O Ga Ga O O B O B O O O Ga Ga O O B O B O O O Ga Ga O O B O B O O O Ga Ga O O B O B O O O Ga Ga O O B O B O O O Ga Ga O O B O B O O O Ga Ga O O B O B O Ga O O O O Ga B O B O O O Ga Ga O O B O B O O O Ga Ga O O B O B O O O Ga Ga O O B O B O O O Ga Ga O O B O B O O O Ga Ga O O B O B O O O Ga Ga O O B O B O O O Ga Ga O O B O B O O O Ga Ga O O B O B O Ga O O", "substrate_atoms": 96, "positions_from_the_learned_potential_A": [[-4.9, 6.55, 6.9], [-2.45, 3.71, 8.27], [-2.45, 0.64, 8.27], [-2.45, 6.55, 8.35], [-4.9, 5.07, 9.71], [-4.9, 8.02, 9.72], [-4.9, 2.18, 9.54], [-2.45, 6.54, 11.14], [-2.45, 2.17, 11.04], [-4.9, 3.65, 12.51], [-4.9, 0.71, 12.51], [-4.9, 6.55, 12.51], [-2.45, 5.08, 13.93], [-2.45, 8.02, 13.93], [-2.45, 2.18, 13.93], [-4.9, 6.55, 15.34], [-4.9, 2.18, 15.34], [-2.45, 3.65, 16.75], [-2.45, 0.71, 16.75], [-2.45, 6.55, 16.75], [-4.9, 5.08, 18.17], [-4.9, 8.02, 18.17], [-4.9, 2.18, 18.17], [-2.45, 6.55, 19.58], [-2.45, 2.18, 19.58], [-0.0, 3.65, 21.0], [-0.0, 0.71, 21.0], [-0.0, 6.55, 21.0], [-2.45, 5.08, 22.41], [-2.45, 8.02, 22.41], [-2.45, 2.18, 22.41], [-4.9, 6.55, 23.83], [-4.9, 2.18, 23.83], [-2.45, 3.65, 25.24], [-2.45, 0.71, 25.24], [-2.45, 6.55, 25.24], [-4.9, 5.19, 26.55], [-4.8, 8.18, 26.97], [-5.02, 2.31, 26.73], [-2.43, 6.12, 27.99], [-2.51, 2.09, 28.13], [-9.54, 3.37, 29.24], [-9.33, 0.05, 31.62], [-9.79, 6.3, 29.37], [-2.86, 4.83, 30.77], [-2.13, 7.94, 30.35], [-1.74, 2.09, 30.82], [-6.7, 4.7, 32.83], [-9.8, 6.55, 6.9], [-7.35, 3.71, 8.27], [-7.35, 0.64, 8.27], [-7.35, 6.55, 8.35], [-0.01, 5.07, 9.71], [-0.0, 8.02, 9.72], [-0.0, 2.18, 9.54], [-7.35, 6.54, 11.14], [-7.35, 2.17, 11.04], [-9.8, 3.65, 12.51], [-9.8, 0.71, 12.51], [-9.8, 6.55, 12.51], [-7.35, 5.08, 13.93], [-7.35, 8.02, 13.93], [-7.35, 2.18, 13.93], [-9.8, 6.55, 15.34], [-9.8, 2.18, 15.34], [-7.35, 3.65, 16.75], [-7.35, 0.71, 16.75], [-7.35, 6.55, 16.75], [-9.8, 5.08, 18.17], [-9.8, 8.02, 18.17], [-9.8, 2.18, 18.17], [-7.35, 6.55, 19.58], [-7.35, 2.18, 19.58], [-4.9, 3.65, 21.0], [-4.9, 0.71, 21.0], [-4.9, 6.55, 21.0], [-7.35, 5.08, 22.41], [-7.35, 8.02, 22.41], [-7.35, 2.18, 22.41], [-9.8, 6.55, 23.83], [-9.8, 2.18, 23.83], [-7.35, 3.65, 25.24], [-7.35, 0.71, 25.24], [-7.35, 6.55, 25.24], [-9.75, 5.08, 26.59], [-0.12, 8.09, 27.01], [-0.04, 2.18, 26.58], [-7.33, 6.37, 27.98], [-7.46, 1.51, 28.22], [-5.57, 3.87, 29.38], [-4.64, 0.8, 30.7], [-4.79, 6.65, 29.41], [-7.27, 6.86, 30.68], [-6.57, 0.31, 32.98], [-7.31, 2.3, 31.07], [-9.72, 4.61, 31.83], [-3.47, 7.35, 50.7], [-5.9, 5.39, 50.29], [-4.3, 0.14, 50.19], [-2.83, 6.77, 49.65], [-2.71, 5.39, 49.69], [-6.88, 0.23, 49.6], [-7.16, 7.7, 49.86], [-4.93, 8.12, 48.56], [-0.23, 5.99, 48.8], [-1.31, 0.2, 48.45], [-6.26, 6.74, 48.54], [-2.43, 7.41, 48.49], [-7.33, 5.23, 48.43], [-4.66, 0.13, 47.46], [-4.64, 5.84, 47.59], [-9.61, 6.63, 47.7], [-9.56, 8.0, 47.7], [-2.06, 5.19, 46.78], [-6.92, 7.4, 46.81], [-3.2, 6.71, 46.61], [-8.12, 0.15, 46.71], [-4.33, 8.22, 46.32], [-9.27, 6.02, 46.48], [-1.7, 0.17, 45.63], [-1.68, 7.54, 45.68], [-6.6, 6.72, 45.65], [-6.59, 5.37, 45.68], [-3.93, 6.04, 44.87], [-8.83, 8.22, 44.87], [-0.2, 6.71, 44.68], [-5.1, 0.16, 44.68], [-1.36, 5.2, 44.49], [-6.26, 7.38, 44.49], [-3.61, 6.69, 43.7], [-3.6, 8.05, 43.71], [-8.51, 0.14, 43.7], [-8.5, 5.87, 43.71], [-0.94, 7.38, 42.93], [-5.84, 5.19, 42.93], [-2.11, 0.16, 42.74], [-7.01, 6.71, 42.74], [-3.29, 6.04, 42.54], [-8.19, 8.22, 42.54], [-0.62, 6.72, 41.76], [-0.63, 5.36, 41.76], [-5.52, 0.17, 41.76], [-5.53, 7.55, 41.76], [-2.87, 8.22, 40.98], [-7.77, 6.04, 40.98], [-8.93, 0.16, 40.79], [-4.03, 6.71, 40.79], [-0.3, 7.38, 40.6], [-5.2, 5.2, 40.6], [-2.55, 0.14, 39.82], [-2.53, 5.87, 39.82], [-7.44, 6.69, 39.82], [-7.43, 8.05, 39.82], [-9.67, 5.19, 39.04], [-4.78, 7.38, 39.04], [-1.04, 6.71, 38.85], [-5.94, 0.16, 38.85], [-2.22, 8.22, 38.66], [-7.12, 6.04, 38.66], [-9.34, 0.17, 37.89], [-9.35, 7.55, 37.84], [-4.42, 6.7, 37.93], [-4.47, 5.35, 37.85], [-1.75, 6.04, 37.13], [-6.67, 8.22, 37.08], [-7.83, 6.72, 36.88], [-2.92, 0.18, 36.95], [-8.97, 5.19, 36.74], [-4.03, 7.36, 36.79], [-1.44, 6.71, 35.98], [-1.45, 8.07, 35.92], [-6.33, 0.09, 35.89], [-6.42, 5.81, 35.8], [-8.59, 7.36, 35.05], [-3.69, 5.14, 35.16], [-9.72, 0.18, 35.06], [-4.8, 6.67, 35.22], [-1.15, 6.04, 34.85], [-5.88, 8.14, 34.82], [-8.32, 6.67, 33.82], [-8.73, 5.35, 33.74], [-3.86, 0.09, 34.05], [-3.58, 7.48, 34.0], [-1.86, 6.89, 33.17], [-7.68, 7.16, 32.76], [-2.65, 5.12, 32.94], [-3.47, 2.98, 50.7], [-5.9, 1.02, 50.29], [-4.3, 4.51, 50.19], [-2.83, 2.4, 49.65], [-2.71, 1.03, 49.69], [-6.88, 4.6, 49.6], [-7.16, 3.33, 49.86], [-4.93, 3.75, 48.56], [-0.23, 1.62, 48.8], [-1.31, 4.57, 48.45], [-6.26, 2.37, 48.54], [-2.43, 3.05, 48.49], [-7.33, 0.86, 48.43], [-4.66, 4.5, 47.46], [-4.64, 1.48, 47.59], [-9.61, 2.26, 47.7], [-9.56, 3.64, 47.7], [-2.06, 0.82, 46.78], [-6.92, 3.03, 46.81], [-3.2, 2.34, 46.61], [-8.12, 4.52, 46.71], [-4.33, 3.85, 46.32], [-9.27, 1.65, 46.48], [-1.7, 4.53, 45.63], [-1.68, 3.18, 45.68], [-6.6, 2.36, 45.65], [-6.59, 1.0, 45.68], [-3.93, 1.67, 44.87], [-8.83, 3.86, 44.87], [-0.2, 2.34, 44.68], [-5.1, 4.52, 44.68], [-1.36, 0.83, 44.49], [-6.26, 3.01, 44.49], [-3.61, 2.32, 43.7], [-3.6, 3.68, 43.71], [-8.51, 4.51, 43.7], [-8.5, 1.5, 43.71], [-0.94, 3.01, 42.93], [-5.84, 0.83, 42.93], [-2.11, 4.52, 42.74], [-7.01, 2.34, 42.74], [-3.29, 1.67, 42.54], [-8.19, 3.85, 42.54], [-0.62, 2.36, 41.76], [-0.63, 1.0, 41.76], [-5.52, 4.54, 41.76], [-5.53, 3.18, 41.76], [-2.87, 3.86, 40.98], [-7.77, 1.67, 40.98], [-8.93, 4.52, 40.79], [-4.03, 2.34, 40.79], [-0.3, 3.01, 40.6], [-5.2, 0.83, 40.6], [-2.55, 4.51, 39.82], [-2.53, 1.5, 39.82], [-7.44, 2.32, 39.82], [-7.43, 3.68, 39.82], [-9.67, 0.83, 39.04], [-4.78, 3.01, 39.04], [-1.04, 2.34, 38.85], [-5.94, 4.52, 38.85], [-2.22, 3.85, 38.66], [-7.12, 1.67, 38.66], [-9.32, 4.53, 37.91], [-9.35, 3.18, 37.83], [-4.43, 2.35, 37.92], [-4.47, 1.0, 37.86], [-1.76, 1.69, 37.0], [-6.68, 3.82, 37.03], [-7.83, 2.32, 36.9], [-2.91, 4.53, 36.94], [-9.01, 0.84, 36.72], [-4.06, 3.02, 36.77], [-1.53, 2.3, 35.78], [-1.48, 3.67, 35.78], [-6.37, 4.44, 35.84], [-6.44, 1.46, 35.78], [-8.71, 2.95, 34.94], [-3.77, 0.8, 35.24], [-9.7, 4.58, 35.11], [-4.82, 2.4, 35.16], [-1.33, 1.6, 34.6], [-5.97, 3.79, 34.72], [-8.51, 2.28, 33.74], [-8.73, 0.94, 33.67], [-3.25, 4.53, 33.98], [-3.54, 3.18, 33.9], [-2.48, 1.97, 32.9], [-8.06, 2.93, 32.59], [-4.06, 0.81, 32.92]], "relaxed_positions_A": [[-4.9, 6.55, 6.9], [-2.45, 3.71, 8.27], [-2.45, 0.64, 8.27], [-2.45, 6.55, 8.35], [-4.9, 5.07, 9.71], [-4.9, 8.02, 9.72], [-4.9, 2.18, 9.54], [-2.45, 6.54, 11.14], [-2.45, 2.17, 11.04], [-4.9, 3.65, 12.51], [-4.9, 0.71, 12.51], [-4.9, 6.55, 12.51], [-2.45, 5.08, 13.93], [-2.45, 8.02, 13.93], [-2.45, 2.18, 13.93], [-4.9, 6.55, 15.34], [-4.9, 2.18, 15.34], [-2.45, 3.65, 16.75], [-2.45, 0.71, 16.75], [-2.45, 6.55, 16.75], [-4.9, 5.08, 18.17], [-4.9, 8.02, 18.17], [-4.9, 2.18, 18.17], [-2.45, 6.55, 19.58], [-2.45, 2.18, 19.58], [0.0, 3.65, 21.0], [0.0, 0.71, 21.0], [0.0, 6.55, 21.0], [-2.45, 5.08, 22.41], [-2.45, 8.02, 22.41], [-2.45, 2.18, 22.41], [-4.9, 6.55, 23.83], [-4.9, 2.18, 23.83], [-2.45, 3.65, 25.24], [-2.45, 0.71, 25.24], [-2.45, 6.55, 25.24], [-4.94, 5.15, 26.53], [-4.82, 8.14, 26.93], [-5.07, 2.27, 26.78], [-2.45, 6.14, 27.96], [-2.55, 2.15, 28.05], [-9.52, 3.46, 29.15], [-9.4, 0.19, 31.69], [-9.83, 6.31, 29.44], [-2.75, 5.0, 30.75], [-2.13, 8.02, 30.26], [-1.77, 2.16, 30.73], [-6.63, 4.73, 32.83], [-9.8, 6.55, 6.9], [-7.35, 3.71, 8.27], [-7.35, 0.64, 8.27], [-7.35, 6.55, 8.35], [-0.01, 5.07, 9.71], [-0.0, 8.02, 9.72], [-0.0, 2.18, 9.54], [-7.35, 6.54, 11.14], [-7.35, 2.17, 11.04], [-9.8, 3.65, 12.51], [-9.8, 0.71, 12.51], [-9.8, 6.55, 12.51], [-7.35, 5.08, 13.93], [-7.35, 8.02, 13.93], [-7.35, 2.18, 13.93], [-9.8, 6.55, 15.34], [-9.8, 2.18, 15.34], [-7.35, 3.65, 16.75], [-7.35, 0.71, 16.75], [-7.35, 6.55, 16.75], [-9.8, 5.08, 18.17], [-9.8, 8.02, 18.17], [-9.8, 2.18, 18.17], [-7.35, 6.55, 19.58], [-7.35, 2.18, 19.58], [-4.9, 3.65, 21.0], [-4.9, 0.71, 21.0], [-4.9, 6.55, 21.0], [-7.35, 5.08, 22.41], [-7.35, 8.02, 22.41], [-7.35, 2.18, 22.41], [-9.8, 6.55, 23.83], [-9.8, 2.18, 23.83], [-7.35, 3.65, 25.24], [-7.35, 0.71, 25.24], [-7.35, 6.55, 25.24], [-9.76, 5.1, 26.54], [-0.14, 8.09, 26.97], [-0.06, 2.2, 26.58], [-7.36, 6.42, 27.99], [-7.55, 1.5, 28.19], [-5.54, 3.87, 29.39], [-4.86, 0.65, 30.42], [-4.8, 6.65, 29.47], [-7.34, 6.88, 30.71], [-6.53, 0.27, 32.97], [-7.35, 2.32, 31.15], [-9.61, 4.54, 31.82], [-3.44, 7.34, 50.78], [-5.87, 5.38, 50.37], [-4.27, 0.13, 50.27], [-2.81, 6.76, 49.73], [-2.68, 5.38, 49.76], [-6.85, 0.22, 49.67], [-7.13, 7.69, 49.94], [-4.9, 8.11, 48.64], [-0.2, 5.98, 48.88], [-1.28, 0.19, 48.53], [-6.23, 6.73, 48.62], [-2.4, 7.4, 48.56], [-7.31, 5.22, 48.51], [-4.64, 0.12, 47.54], [-4.62, 5.83, 47.66], [-9.58, 6.62, 47.78], [-9.53, 7.99, 47.78], [-2.04, 5.18, 46.86], [-6.9, 7.39, 46.89], [-3.17, 6.7, 46.69], [-8.09, 0.14, 46.78], [-4.3, 8.21, 46.4], [-9.25, 6.01, 46.56], [-1.67, 0.16, 45.71], [-1.65, 7.53, 45.76], [-6.58, 6.71, 45.73], [-6.57, 5.36, 45.76], [-3.91, 6.03, 44.95], [-8.81, 8.21, 44.95], [-0.17, 6.7, 44.76], [-5.07, 0.15, 44.76], [-1.34, 5.19, 44.56], [-6.24, 7.37, 44.56], [-3.59, 6.68, 43.78], [-3.57, 8.04, 43.78], [-8.49, 0.13, 43.78], [-8.47, 5.86, 43.78], [-0.92, 7.37, 43.01], [-5.82, 5.18, 43.01], [-2.09, 0.15, 42.81], [-6.99, 6.7, 42.81], [-3.26, 6.03, 42.62], [-8.16, 8.21, 42.62], [-0.6, 6.71, 41.84], [-0.6, 5.35, 41.84], [-5.5, 0.16, 41.84], [-5.5, 7.54, 41.84], [-2.84, 8.21, 41.06], [-7.74, 6.03, 41.06], [-8.9, 0.15, 40.87], [-4.0, 6.7, 40.87], [-0.27, 7.37, 40.68], [-5.17, 5.19, 40.68], [-2.52, 0.13, 39.89], [-2.5, 5.86, 39.9], [-7.42, 6.68, 39.89], [-7.4, 8.04, 39.9], [-9.65, 5.18, 39.12], [-4.75, 7.37, 39.12], [-1.02, 6.7, 38.93], [-5.92, 0.15, 38.93], [-2.19, 8.21, 38.73], [-7.09, 6.03, 38.73], [-9.3, 0.16, 37.97], [-9.31, 7.53, 37.95], [-4.39, 6.7, 38.0], [-4.42, 5.34, 37.94], [-1.73, 6.02, 37.24], [-6.63, 8.21, 37.17], [-7.82, 6.73, 36.9], [-2.89, 0.18, 36.97], [-8.94, 5.18, 36.82], [-4.01, 7.36, 36.86], [-1.42, 6.69, 36.08], [-1.42, 8.05, 36.04], [-6.28, 0.09, 35.98], [-6.36, 5.82, 35.91], [-8.56, 7.33, 35.14], [-3.64, 5.14, 35.22], [-9.69, 0.17, 35.1], [-4.75, 6.68, 35.26], [-1.13, 6.01, 34.96], [-5.84, 8.15, 34.9], [-8.29, 6.62, 33.9], [-8.74, 5.31, 33.83], [-3.85, 0.12, 34.09], [-3.54, 7.52, 34.05], [-1.75, 6.94, 33.23], [-7.61, 7.09, 32.87], [-2.6, 5.16, 33.0], [-3.44, 2.97, 50.78], [-5.87, 1.01, 50.37], [-4.27, 4.5, 50.27], [-2.81, 2.39, 49.73], [-2.68, 1.02, 49.76], [-6.85, 4.59, 49.67], [-7.13, 3.32, 49.94], [-4.9, 3.74, 48.64], [-0.2, 1.61, 48.88], [-1.28, 4.56, 48.53], [-6.23, 2.36, 48.62], [-2.4, 3.04, 48.56], [-7.31, 0.85, 48.51], [-4.64, 4.49, 47.54], [-4.62, 1.47, 47.66], [-9.58, 2.25, 47.78], [-9.53, 3.63, 47.78], [-2.04, 0.81, 46.86], [-6.9, 3.02, 46.89], [-3.17, 2.33, 46.69], [-8.09, 4.51, 46.78], [-4.3, 3.84, 46.4], [-9.25, 1.64, 46.56], [-1.67, 4.52, 45.71], [-1.65, 3.17, 45.76], [-6.58, 2.35, 45.73], [-6.57, 0.99, 45.76], [-3.91, 1.66, 44.95], [-8.81, 3.85, 44.95], [-0.17, 2.33, 44.76], [-5.07, 4.51, 44.76], [-1.34, 0.82, 44.56], [-6.24, 3.0, 44.56], [-3.59, 2.31, 43.78], [-3.57, 3.67, 43.78], [-8.49, 4.5, 43.78], [-8.47, 1.49, 43.78], [-0.92, 3.0, 43.01], [-5.82, 0.82, 43.01], [-2.09, 4.51, 42.81], [-6.99, 2.33, 42.81], [-3.26, 1.66, 42.62], [-8.16, 3.84, 42.62], [-0.6, 2.35, 41.84], [-0.6, 0.99, 41.84], [-5.5, 4.53, 41.84], [-5.5, 3.17, 41.84], [-2.84, 3.85, 41.06], [-7.74, 1.66, 41.06], [-8.9, 4.51, 40.87], [-4.0, 2.33, 40.87], [-0.27, 3.0, 40.68], [-5.17, 0.82, 40.68], [-2.52, 4.5, 39.89], [-2.5, 1.49, 39.9], [-7.42, 2.31, 39.89], [-7.4, 3.67, 39.9], [-9.65, 0.82, 39.12], [-4.75, 3.0, 39.12], [-1.02, 2.33, 38.93], [-5.92, 4.51, 38.93], [-2.19, 3.84, 38.73], [-7.09, 1.66, 38.73], [-9.29, 4.52, 37.98], [-9.31, 3.17, 37.93], [-4.4, 2.34, 37.98], [-4.43, 0.98, 37.95], [-1.73, 1.69, 37.17], [-6.64, 3.82, 37.13], [-7.82, 2.33, 36.9], [-2.87, 4.51, 36.98], [-8.95, 0.81, 36.8], [-4.04, 3.01, 36.84], [-1.42, 2.27, 35.94], [-1.44, 3.65, 35.92], [-6.32, 4.44, 35.94], [-6.36, 1.46, 35.9], [-8.6, 2.96, 35.1], [-3.7, 0.84, 35.28], [-9.69, 4.55, 35.19], [-4.78, 2.41, 35.2], [-1.12, 1.59, 34.82], [-5.94, 3.81, 34.81], [-8.41, 2.28, 33.87], [-8.57, 0.94, 33.81], [-3.21, 4.56, 34.02], [-3.53, 3.2, 33.92], [-2.92, 2.12, 32.52], [-8.02, 2.96, 32.74], [-4.21, 0.82, 32.97]], "largest_force_eV_per_A": 0.063}, "notes_on_the_results": {"warnings": ["The joined cell has rearranged, moving an atom of Na in Na₃P by 3.1 Å and an atom of Ga in GaBO₃ by 1.2 Å, and another search could end elsewhere.", "Alone, the slab of GaBO₃ has rearranged, moving an atom of O by 2.1 Å. Its bare levels are that slab's, and the work is measured against it."]}, "run_times": ["structure search with the learned potential PET-MAD and D3 (276 atoms): 1,539 s on 16 vCPUs (AMD EPYC).", "r²SCAN+rVV10 potentials and edges of a bulk crystal in our DFT code, 2 runs (8 to 10 atoms): 4 to 24 s each on 16 vCPUs (AMD EPYC, Intel Xeon).", "HSE06 band edges of a bulk crystal in our DFT code, 2 runs (8 to 10 atoms): 6 to 15 s each on 16 vCPUs (AMD EPYC, Intel Xeon).", "r²SCAN+rVV10 relaxation of a slab in our DFT code, 3 runs (96 to 276 atoms): 26 to 2,060 s each on 16 vCPUs (AMD EPYC, Intel Xeon).", "r²SCAN+rVV10 single point of a slab in our DFT code, 3 runs (96 to 276 atoms): 35 to 331 s each on 16 vCPUs (AMD EPYC, Intel Xeon)."]}